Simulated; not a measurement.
{"title": "Al dissolved in TaB₂", "series": ["Al in conducting borides, oxides and phosphides, between the sites", "Al in conducting borides, oxides and phosphides, on a metal's site", "Al in conducting borides, oxides and phosphides, on a non-metal's site", "Guests in TaB₂, between the sites", "Guests in TaB₂, on the B site", "Guests in TaB₂, on the Ta site"], "method": "Plane-wave PAW DFT in our DFT code, in a neutral periodic cell of the ideal crystal, of fixed size, at 0 K, with no zero-point energy or spin–orbit coupling. The learned potential PET-OMat-S 1.0 proposed starting structures, and gives none of the values. r²SCAN relaxed them with quicker settings: a 2×2×2 k-mesh, a smearing of 0.2 eV, coarser grids, larger cores for a host's late metals, and plane waves that fade out around 390 eV. r²SCAN's energies are single points at those structures, on a 6×6×5 mesh (interpolated from a coarser one) with that cutoff at 390 eV and a search for lower electronic and magnetic states, and are extrapolated from a smearing of 0.1 eV to none. PBEsol, RPBE and optB86b-vdW gave single points on the coarse mesh, with spin only where r²SCAN has moments and with those structures stretched to each one's own lattice, and take r²SCAN's correction for the mesh. Tantalum has 13 valence electrons.", "definitions": "A solution energy is that of putting one guest atom in the crystal, and is positive where that costs energy. The guest comes from face-centred cubic Al. A removed host atom joins its own pure element (body-centred cubic Ta; α-rhombohedral B), so energies for different sites aren't for one equilibrium. A relaxation volume is by how much the defect would swell the crystal at a fixed shape (which the bulk modulus also assumes), from the cell's pressure. The strain energy is roughly what that swelling would take off the solution energy, and hasn't been taken off.", "known_errors": "These solution energies haven't been checked against measurements. In tests, a final mesh 1.6 times as dense moved 9 solution energies by 0.03 eV on average (0.9% of their size, and 0.06 eV at most). Cells of twice the size moved 15 solution energies by 0.05 eV on average (1.4% of their size, and 0.19 eV at most). VASP in our DFT code's place moved 9 solution energies by 0.01 eV on average (0.3% of their size, and 0.03 eV at most).", "host": {"name": "TaB₂", "structure": "AlB₂ type", "space_group": "P6/mmm (191)", "r²SCAN lattice constants, Å": [3.09, 3.09, 3.304], "r²SCAN bulk modulus, GPa": 315, "supercell": "192 sites, at least 12.36 Å from their images", "formation energy, eV per atom": {"r²SCAN": -0.68, "PBEsol": -0.71, "RPBE": -0.63, "optB86b-vdW": -0.66}, "r²SCAN mean Bader charges, e": {"Ta": 1.53, "B": -0.76}}, "sites": {"on the Ta site": {"solution energy, eV": {"against pure Ta": {"r²SCAN": 2.09, "PBEsol": 2.16, "RPBE": 1.99, "optB86b-vdW": 2.05}}, "agreement": "r²SCAN, PBEsol, RPBE and optB86b-vdW put it from 1.99 to 2.16 eV, a spread of 8% of r²SCAN's value.", "in r²SCAN": {"guest's nearest atoms' distances, Å": {"B": [2.4, 2.4, 2.4, 2.4, 2.4, 2.4, 2.4, 2.4, 2.4, 2.4, 2.4, 2.4], "Ta": [3.09, 3.09, 3.09, 3.09, 3.09, 3.09]}, "guest's Bader charge, e": 2.45, "guest's Bader volume, Å³": 3.8, "guest's moment, μB": 0.0, "relaxation volume, Å³": -2.0, "those distances in the perfect crystal, Å": {"B": [2.43, 2.43, 2.43, 2.43, 2.43, 2.43, 2.43, 2.43, 2.43, 2.43, 2.43, 2.43], "Ta": [3.09, 3.09, 3.09, 3.09, 3.09, 3.09]}, "guest's distance from the site, Å": 0.0, "largest move of a host atom, Å": 0.04, "strain energy of the fixed cell, eV": 0.0, "atoms around the guest (x y z from it, Å)": "B 0.00 -1.76 1.63; B 0.00 -1.76 -1.63; B 0.00 1.76 1.63; B 0.00 1.76 -1.63; B 1.52 -0.88 1.63; B -1.52 -0.88 1.63; B 1.52 0.88 1.63; B -1.52 -0.88 -1.63; B 1.52 -0.88 -1.63; B -1.52 0.88 -1.63; B 1.52 0.88 -1.63; B -1.52 0.88 1.63; Ta -3.09 0.00 0.00; Ta 3.09 0.00 0.00; Ta -1.55 -2.67 0.00; Ta 1.55 -2.67 0.00; Ta -1.55 2.68 0.00; Ta 1.55 2.68 0.00; Ta 0.00 0.00 3.35; Ta 0.00 0.00 -3.35"}}, "on the B site": {"solution energy, eV": {"against pure B": {"r²SCAN": 4.03, "PBEsol": 4.16, "RPBE": 3.94, "optB86b-vdW": 3.96}}, "agreement": "r²SCAN, PBEsol, RPBE and optB86b-vdW put it from 3.94 to 4.16 eV, a spread of 5% of r²SCAN's value.", "in r²SCAN": {"guest's nearest atoms' distances, Å": {"B": [1.97, 1.97, 1.97], "Ta": [2.54, 2.54, 2.54, 2.54, 2.54, 2.54]}, "guest's Bader charge, e": 2.03, "guest's Bader volume, Å³": 4.1, "guest's moment, μB": 0.0, "relaxation volume, Å³": 10.9, "those distances in the perfect crystal, Å": {"B": [1.78, 1.78, 1.78]}, "guest's distance from the site, Å": 0.0, "largest move of a host atom, Å": 0.19, "strain energy of the fixed cell, eV": 0.07, "atoms around the guest (x y z from it, Å)": "B 1.71 0.98 0.00; B -1.71 0.98 0.00; B 0.00 -1.97 0.00; Ta -1.61 -0.93 1.73; Ta -1.61 -0.93 -1.73; Ta 1.61 -0.93 -1.73; Ta 1.61 -0.93 1.73; Ta 0.00 1.86 1.73; Ta 0.00 1.86 -1.73; B 1.56 -2.71 0.00; B -1.56 -2.71 0.00; B 1.57 2.71 0.00; B -1.57 2.71 0.00; B 3.13 0.00 0.00; B -3.13 0.00 0.00; B 0.00 0.00 3.30; B 0.00 0.00 -3.31"}}, "added, as an interstitial": {"solution energy, eV": {"r²SCAN": 8.11, "PBEsol": 8.35, "RPBE": 7.78, "optB86b-vdW": 7.92}, "agreement": "r²SCAN, PBEsol, RPBE and optB86b-vdW put it from 7.78 to 8.35 eV, a spread of 7% of r²SCAN's value.", "in r²SCAN": {"form": "The guest is on a site of B, 0.11 Å from its centre. Empty or shared site: B (1.7 Å from the guest). An atom of B (2.0 Å from the guest) lies off the sites, 1.57 Å from an atom of B. An atom of B (2.0 Å from the guest) lies off the sites, 1.57 Å from an atom of B.", "guest's nearest atoms' distances, Å": {"B": [1.98, 1.98, 1.99, 1.99]}, "guest's moment, μB": 0.0, "relaxation volume, Å³": 22.2, "atoms around the guest (x y z from it, Å)": "B 0.00 -1.82 -0.79; B 0.00 -1.82 0.79; B -1.67 1.07 0.00; B 1.67 1.07 0.00; Ta 0.00 1.97 -1.71; Ta 0.00 1.97 1.71; Ta -1.63 -0.77 -1.90; Ta -1.63 -0.77 1.90; Ta 1.63 -0.77 1.90; Ta 1.63 -0.77 -1.90; B -1.42 -2.51 0.00; B 1.42 -2.51 0.00; B 3.10 0.10 0.00; B -3.10 0.10 0.00; B 1.57 2.81 0.00; B -1.57 2.81 0.00; B 0.00 0.13 -3.35; B 0.00 0.13 3.36; B 3.02 -1.66 0.00; B -3.02 -1.66 0.00", "strain energy of the fixed cell, eV": 0.28}}}, "notes_on_the_results": {"doubts": ["In r²SCAN this ideal crystal would gain by forming vacancies at any chemical potentials, so a real one probably differs from it, and nothing is given for an equilibrium."]}, "run_times": ["r²SCAN relaxation of the perfect supercell, in our DFT code (192 atoms): 106 s on 16 vCPUs (AMD EPYC).", "r²SCAN single points at the full cutoff, on the fine mesh with a search for lower electronic states, and on the coarse mesh, in our DFT code, 9 runs (192 to 193 atoms): 627 to 2,862 s each on 16 vCPUs (AMD EPYC, Intel Xeon).", "single points in PBEsol, RPBE, optB86b-vdW, in our DFT code, 4 runs (192 to 193 atoms): 202 to 1,327 s each on 8 vCPUs (AMD EPYC, Intel Xeon).", "relaxations of a reference crystal or molecule in each functional, in our DFT code, 8 runs (1 to 36 atoms): 5 to 49 s each on 8 vCPUs (AMD EPYC, Intel Xeon).", "a search for single sites' forms with the learned potential PET-OMat-S 1.0, which only proposes structures, 2 runs (192 atoms): 75 to 102 s each on 4 vCPUs (Intel Xeon).", "r²SCAN relaxations of one site, in our DFT code, 2 runs (192 atoms): 120 to 147 s each on 8 vCPUs (AMD EPYC).", "a search for forms and paths with the learned potential PET-OMat-S 1.0, which only proposes structures (193 atoms): 3,524 s on 8 vCPUs (AMD EPYC).", "a stretch of the search for the lowest path, which is many r²SCAN relaxations and elastic bands, in our DFT code, 10 runs (193 atoms): 6 to 5,205 s each on 16 vCPUs (AMD EPYC, Intel Xeon).", "single points in HSE06, in our DFT code (193 atoms): 55 s on one H100."]}